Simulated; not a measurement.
{"film": "amorphous In–Ga–Zn oxide (In:Ga:Zn = 2:1:2)", "defect": "one F in place of an O", "series": "F atoms in place of O in amorphous In–Ga–Zn oxide (In:Ga:Zn = 2:1:2), from site to site", "method": "Plane-wave PAW DFT in our DFT code, at the one k-point (¼, ¼, ¼) and at the film's own fixed lattice. r²SCAN found the structures, with the middle of a smooth cutoff at 330 eV in the searches and then at 540 eV. HSE06, DD-PBE0 and HISS are single points at those structures, at 510 eV. DD-PBE0 has 1/ε∞ = 0.265 of exact exchange, by the film's calculated ε∞, and HISS is a double range-separated hybrid. An even number of electrons was relaxed without spin, and then tested for a lower magnetic state in r²SCAN, but not in the hybrids. \"HSE06, relaxed\" is no single point, but has each structure converged again in HSE06. At each charge DFT relaxed starting structures about the site. Where a first round of those gave a form of the wanted sort, with an even number of electrons, a learned potential proposed more. The lowest form of that sort was taken, which needn't be the lowest in the cell. Where hops were searched, it then settled, step by step, into any lower minimum that it reaches with its charge kept, either over less than 0.2 eV or, if that minimum is no hop away, by a way no higher than its lowest hop. The film wasn't annealed about it. At +1 it's the ion F⁻ at the chosen O's site, or within 2.5 Å of it. At −1, r²SCAN searched for a form that traps two further electrons on metals, of which one lies within 4.2 Å of that site or of the ion. Where there is none, or the level (+1/−1) lies over the conduction edge, it's a shallow donor as far as this search shows, and any such trap is at most metastable. Its starts had the ion at or beside its site, so that form and level are for an ion that has had no time to diffuse away. Parting into a neutral vacancy and a distant ion is often lower, and is estimated apart, where both were calculated. That adds the vacancy's formation energy to that of the added ion that is its cell's lowest in r²SCAN, with no interaction or barrier. Charge 0 wasn't searched, since all three traps of one electron that we tested gave it to the band in a larger cell. A hop moves the defect by over 1.5 Å, or changes which anions are bonded to each other. It keeps its charge all the way, and in r²SCAN has a barrier back of at least 0.15 eV. Ways on which the charge leaves for a band weren't aimed at, and don't count. A move of under 2.5 Å counts only if the ion both loses a metal and gains one. Changing places with an O was hardly searched. A hop may only cross the void that it's in, and leaving that can take several times as much, so the lowest doesn't show how mobile it is. Its hops were aimed at places between the film's atoms. Most leave its own site vacant, though an O may move in. Those by way of a second vacancy, which may be far lower, weren't searched. A hop's barrier is r²SCAN's highest saddle over the start, with no zero-point energy or correction for images. Where it has several, those within 0.1 eV of that one were tested too, and some lower ones, as where its prefactor is large. Its rate adds the waiting time over any of them that lengthens the wait by a quarter or more in some method. An untested one may still be the slowest. A rate is along that one way, and counts no time in any minimum but the start. A hop's end may fall further. A single hop may be undone, so these aren't the activation energies of diffusion. Climbing-image nudged elastic bands (NEBs) ran towards the likeliest neighbouring minima. A saddle was sought at each hump, and any that converged was relaxed down both sides, until saddles, or NEBs with no hump, joined the two ends, or a few rounds had run. The lowest hops found are given, with each sort of end in turn. Rates are from harmonic transition-state theory with quantum modes and no thermal expansion, times Skodje and Truhlar's tunnelling factor for a parabolic barrier. A prefactor is one saddle's rate divided by exp(−barrier/kT), so it includes the zero-point energy, which the barrier leaves out. Every method's rate has r²SCAN's prefactor, in which any other mode within 15 cm⁻¹ of zero counts as 15. The modes are the whole cell's, at the lower cutoff. Structures and charges are r²SCAN's. A way that was still unjoined after a few rounds of NEBs was dropped, unless those put it under every joined hop, in which case more were run. In, Ga and Zn count as bonded to O, F or N within 2.65, 2.35 and 2.5 Å, and to Cl within 0.35 more. Two anions are bonded within 2.1 Å, or 2.3 with Cl. A metal's count of O leaves out an added O₂. Its bond to O is broken or made if it passes that length by 0.15 Å on both sides.", "film's_making": "The film is modelled by 7 cubic, periodic and stoichiometric cells of 161 atoms, with no surface and no hydrogen of their own. A learned potential cooled each from a melt, at 10 K/ps from 1,900 to 700 K, at no pressure. 1 more of this film's cells was dropped for beginning to crystallise. r²SCAN relaxed the cells to zero pressure, though a cube keeps a shear stress of about 1 GPa, and aged them: it put a vacancy (neutral, and +2) or a proton at each O, or a hydride beside each metal atom, relaxed, undid that and relaxed again, and kept any form that was over 0.04 eV lower with no O–O or metal–metal bond. A wider search can still find lower ones. A sputtered or ALD film isn't made so, and its structure may differ.", "known_errors": "At 14 sites of seven such defects in two compositions, r²SCAN's search was repeated with about twice the starts and paths. Two, of F and Cl in an O's place, found lower starts and hadn't ended. Of the others' 14 lowest barriers, eight stayed within 0.05 eV, and six fell, by 3 to 23%, so a lower hop is often missed. Converged again in cells four times as large, in r²SCAN at the lower cutoff, 13 barriers moved by 0.06 eV (root mean square; 4% of their mean), and one of them by about 20%. Another, which moves 26 atoms, didn't converge there. At the same structures, 94 r²SCAN barriers, none of them O₂'s, differed in VASP by 0.05 eV (root mean square; 4% of their mean), and the oxide ion's by 9%. Against the RPA at the same structures, 131 barriers of F, Cl, N₂ and the oxide ion differed by 8% in r²SCAN, 4% in HSE06, 5% in DD-PBE0 and 14% in HISS (root mean squares, over their mean of 1.3 eV). These defects' prefactors weren't tested, and nor was the harmonic approximation.", "lab_check": "We know of no measured barrier or rate that is surely this defect's, so these values are unchecked.", "cell": {"atoms": "In28 Ga14 Zn28 O91", "side_Å": 12.72, "film's_density_g/cm³": 6.03}, "site": "cell 4, site 117 (In2Zn2), an O that was chosen at random, apart from its cell's others", "charges": [{"charge": "+1", "start": {"it_is": "a fluoride ion", "its_anions": [{"atom": "F", "its_metals_(and_how_many_O_each_has)": "Zn at 2.21 Å (3 O), In at 2.26 Å (5 O), In at 2.33 Å (5 O)", "Bader_charge_e": -0.79}]}, "search": "18 relaxations at neighbouring places, 8 NEBs and 9 saddles, some of which may be the same", "hops": [{"hop": "F moves to another place", "its_move_Å": 3.24, "its_metals": {"kept": "Zn", "lost": "In2", "gained": "In"}, "from_its_site_at_the_start_and_the_end_Å": [0.3, 3.3], "an_O_ends_within_1_Å_of_where_it_was": false, "saddles_on_the_way": 1, "film's_change": {"furthest_move": "F by 3.24 Å", "move_over_0.5_Å": "1 F, 2 O and 1 Zn", "bonds_broken": "2 Zn–O", "bonds_made": "1 In–O and 1 Zn–O"}, "saddle": {"its_unstable_mode_moves_most": "F", "its_anions": [{"atom": "F", "its_metals_(and_how_many_O_each_has)": "Zn at 1.97 Å (3 O)", "Bader_charge_e": -0.81}], "atoms_within_3.5_Å_of_the_moving_F_xyz": "F 0.00 0.00 0.00; Zn 0.83 -1.69 0.56; Zn -1.71 1.97 0.26; O 2.04 -0.61 1.61; In 1.00 2.20 -1.28; In 0.40 1.37 2.34; O -1.04 2.05 -1.55; O 0.14 2.68 0.74; O -2.94 -1.21 0.49; O -0.46 -2.87 1.41; O 2.82 1.44 -0.70; Zn 3.11 0.96 1.17; O -2.50 1.41 1.95", "imaginary_wavenumber_cm⁻¹": 101}, "end": {"it_is": "a fluoride ion", "its_anions": [{"atom": "F", "its_metals_(and_how_many_O_each_has)": "Zn at 2.05 Å (3 O), In at 2.15 Å (4 O)", "Bader_charge_e": -0.79}]}, "end_over_the_start_eV": {"r²SCAN": 0.7, "HSE06": 0.77, "DD-PBE0": 0.77, "HISS": 0.82}, "barrier_eV": {"r²SCAN": 1.09, "HSE06": 1.19, "DD-PBE0": 1.2, "HISS": 1.31, "HSE06, relaxed": 1.19}, "barrier's_range_across_methods": {"eV": 0.22, "percent_of_their_mean": 18}, "zero-point_change_eV": -0.02, "rates": {"100 °C": {"prefactor_THz": 20.0, "log10_of_the_rate_per_second": {"r²SCAN": -1.4, "HSE06": -2.7, "DD-PBE0": -2.9, "HISS": -4.4, "HSE06, relaxed": -2.7}, "range_in_decades": 3.0}, "250 °C": {"prefactor_THz": 19.0, "log10_of_the_rate_per_second": {"r²SCAN": 2.8, "HSE06": 1.8, "DD-PBE0": 1.7, "HISS": 0.7, "HSE06, relaxed": 1.9}, "range_in_decades": 2.1}, "400 °C": {"prefactor_THz": 19.0, "log10_of_the_rate_per_second": {"r²SCAN": 5.1, "HSE06": 4.4, "DD-PBE0": 4.3, "HISS": 3.5, "HSE06, relaxed": 4.4}, "range_in_decades": 1.7}}, "notes": ["At the end, relaxing in HSE06 led to another structure, with a move of 0.7 Å, so that has no value."]}], "barriers_of_the_other_hops_that_were_found,_in_r²SCAN_at_the_lower_cutoff_eV": [2.81]}], "note_on_the_runs": "A run of rough relaxations has up to four, with the time of all and the steps of the longest.", "run_times": ["rough r²SCAN relaxations of a search, in our DFT code, 5 runs (161 atoms): 298 to 1,160 s each on 4 vCPUs (AMD EPYC, Intel Xeon).", "rough r²SCAN bands, with their saddles and descents, in our DFT code, 8 runs (161 atoms): 584 to 4,355 s each on 4 vCPUs (AMD EPYC, Intel Xeon).", "r²SCAN saddle search and single point, in our DFT code (161 atoms): 277 s on 8 vCPUs (Intel Xeon).", "single points in HSE06, DD-PBE0, HISS, with the search for lower states, in our DFT code, 2 runs (161 atoms): 41 to 62 s each on one H100.", "HSE06 saddle search and single point, in our DFT code (161 atoms): 29 s on one H100.", "r²SCAN relaxation and single point, in our DFT code (161 atoms): 520 s on 8 vCPUs (Intel Xeon).", "HSE06 relaxation and single point, in our DFT code (161 atoms): 25 s on one H100.", "the whole cell's rough r²SCAN force constants, by finite differences, in our DFT code, 2 runs (161 atoms): 203 to 239 s each on one H100."]}